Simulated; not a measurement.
{"formula": "Mn2Pt5Cu", "space_group": "I4/mmm", "property": "plasma frequency and Fermi velocity", "method": {"name": "r²SCAN", "program": "The DFT code and BoltzTraP2 26.3.1", "known_error": "In our tests on 28 metals, its plasma frequencies missed the measured ones by 13% in the median and were mostly too high, most of all in the magnets Fe and FeSn, at 1.7 and 2.6 times the measured."}, "notes": ["BoltzTraP2 interpolated the bands from 1063 irreducible k-points. The sums over the Fermi surface are at 300 K, without spin–orbit coupling. The plasma frequency is Drude's, unscreened. All electrons are taken to have one mean free path λ, which isn't calculated. Correlations that make electrons heavier are left out.", "These are the figures of the magnetic order that is given, and can change much with that order.", "The remaining notes are on the crystal's structure and ground state.", "r²SCAN can give a metal moments that are too large, or that the real one lacks, and can choose the wrong order."], "values": {"plasma_frequency_eV": 5.26, "rms_fermi_velocity_1e5_m_per_s": 5.82, "resistivity_times_mean_free_path_1e-16_ohm_m2": 11.1, "lowest_plasma_frequency_eV": 4.68, "highest_plasma_frequency_eV": 5.53, "resistivity_times_mean_free_path_along_best_axis_1e-16_ohm_m2": 9.99, "resistivity_times_mean_free_path_along_worst_axis_1e-16_ohm_m2": 14.3, "spin_polarisation_of_current_percent": 32}, "structure": {"cell": {"a": 5.523, "c": 7.634}, "sites": [["Mn", "4c", 0, 0.5, 0], ["Pt", "2a", 0, 0, 0], ["Pt", "8f", 0.25, 0.25, 0.25], ["Cu", "2b", 0, 0, 0.5]], "relaxed_in": "r²SCAN", "starting_structure": "a guess, made by putting other elements into another crystal's structure, and relaxing or resizing it with learned potentials"}, "ground_state": {"method": "r²SCAN", "program": "dft", "energy_above_hull_meV_per_atom": 0, "magnetic_order": "ferromagnetic"}, "notes_on_the_results": {"notes": ["The plasma frequency is 5.53 eV in the ab plane and 4.68 along c, with a root mean square of 5.26.", "The resistivity times λ is 9.99 × 10⁻¹⁶ Ω m² in the ab plane and 14.3 along c, with a harmonic mean of 11.1.", "The mean plasma frequency is 4.27 eV for the majority spin and 3.07 eV for the minority spin, which add in squares. In these sums the two spins have 0.26 and 0.19 states per eV and atom, with root-mean-square velocities of 6.20 and 5.25 × 10⁵ m/s. With one relaxation time, the current's spin polarisation is 32%, in favour of the majority spin."]}, "run_times": {"this_property": ["r²SCAN single point with band energies, 9 runs (8 atoms, 10×10×10 k-mesh, spin-polarised): from 14 s (bands at 66 k-points) to 40 s (bands at 320 k-points) on 16 vCPUs (AMD EPYC), summing to 3.6 min.", "BoltzTraP2, band interpolation and Boltzmann transport, 4 runs (8 atoms, 22 bands): from 22 s (66 irreducible k-points) to 40 s (1,063 irreducible k-points) on 4 vCPUs (AMD EPYC), summing to 2.1 min.", "Together these used 67 vCPU-minutes."]}}